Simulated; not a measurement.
{"formula": "RaAgF6", "space_group": "R-3m", "property": "plasma frequency and Fermi velocity", "method": {"name": "r²SCAN", "program": "The DFT code and BoltzTraP2 26.3.1", "known_error": "In our tests on 28 metals, its plasma frequencies missed the measured ones by 13% in the median and were mostly too high, most of all in the magnets Fe and FeSn, at 1.7 and 2.6 times the measured."}, "notes": ["BoltzTraP2 interpolated the bands from 226 irreducible k-points. The sums over the Fermi surface are at 300 K, without spin–orbit coupling. The plasma frequency is Drude's, unscreened. All electrons are taken to have one mean free path λ, which isn't calculated. Correlations that make electrons heavier are left out.", "These are the figures of the magnetic order that is given, and can change much with that order.", "The remaining notes are on the crystal's structure and ground state.", "Nearly all the compounds of Ra from which the hull is built are copies of like elements' compounds, so a missing competing phase is likelier than usual.", "Without a U, r²SCAN can turn an insulating oxide or halide with moments into a metal.", "r²SCAN can give a metal moments that are too large, or that the real one lacks, and can choose the wrong order."], "caution": "The crystal's structure or ground state is in some doubt; see the notes after the results.", "values": {"plasma_frequency_eV": 1.32, "rms_fermi_velocity_1e5_m_per_s": 1.39, "resistivity_times_mean_free_path_1e-16_ohm_m2": 41.3, "lowest_plasma_frequency_eV": 1.15, "highest_plasma_frequency_eV": 1.61, "resistivity_times_mean_free_path_along_best_axis_1e-16_ohm_m2": 27.9, "resistivity_times_mean_free_path_along_worst_axis_1e-16_ohm_m2": 54.4, "spin_polarisation_of_current_percent": 100}, "structure": {"cell": {"a": 7.661, "c": 7.371}, "sites": [["Ag", "3a", 0, 0, 0], ["Ra", "3b", 0, 0, 0.5], ["F", "18h", 0.1169, 0.8831, 0.167]], "relaxed_in": "r²SCAN", "starting_structure": "a guess, made by putting other elements into another crystal's structure, with its cell estimated from like compounds, by learned potentials and a fit to DFT's volumes"}, "ground_state": {"method": "r²SCAN", "program": "dft", "energy_above_hull_meV_per_atom": 0, "magnetic_order": "ferromagnetic", "kind_of_order_is_decided_in_this_method": false}, "notes_on_the_results": {"notes": ["The plasma frequency is 1.15 eV in the ab plane and 1.61 along c, with a root mean square of 1.32.", "The resistivity times λ is 54.4 × 10⁻¹⁶ Ω m² in the ab plane and 27.9 along c, with a harmonic mean of 41.3.", "The mean plasma frequency is 1.32 eV for the majority spin and 0.00 eV for the minority spin, which add in squares. In these sums the two spins have 0.53 and 0.00 states per eV and atom. With one relaxation time, the current's spin polarisation is 100%, in favour of the majority spin.", "The remaining notes are on the crystal's structure and ground state.", "The magnetic order is undecided, since the lowest states are too close to rank with confidence.", "The Ag ions lie on a symmetry axis and, by a rough count from the net moment, may have their d level partly filled. Uniform strains that split it led to no clearly lower state, but no run started from a Jahn–Teller distortion that alternates from ion to ion. So r²SCAN could have missed a gap that needs such a distortion, or an order of the orbitals or charges."]}, "run_times": {"this_property": ["r²SCAN single point with band energies, 3 runs (8 atoms, 800 k-points, spin-polarised): from 31 s (bands at 72 k-points) to 40 s (bands at 320 k-points) on 16 vCPUs (Intel Xeon), summing to 1.8 min.", "BoltzTraP2, band interpolation and Boltzmann transport, 2 runs (8 atoms, 2 bands): 3 s (72 irreducible k-points) and 4 s (226 irreducible k-points) on 4 vCPUs (AMD EPYC).", "Together these used 30 vCPU-minutes."]}}